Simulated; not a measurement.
{"material": "P2₁/c HfO₂(11-1) on P4₂/mnm FeF₂(110)", "family": "junctions of semiconductors and insulators", "design": {"substrate": "FeF2", "film": "HfO2", "fit": 1}, "method": "One abrupt interface between two stoichiometric slabs in vacuum, at 0 K, with the film strained to the substrate. Indices are on the axes of each space group's standard setting. Each crystal was relaxed beforehand in r²SCAN+rVV10 in VASP. The learned potential PET-MAD ranked its faces and endings, and with D3 chose the arrangement, and but for magnetic metals and some other magnets set the film's thinning and inner displacements and each slab's far face, which DFT holds as they are. r²SCAN+rVV10 in our DFT code (PAW, 480 eV, dipole correction) relaxed up to 6 Å on each side of the interface, and the same atoms of each slab alone, for up to three pairs of endings. The values are those of the pair with the highest work of separation less the cost of its two cuts, which is the potential's less what the bare slabs gain in DFT. Band edges are those of the unstrained bulk crystals in HSE06, plus any spin–orbit shift from r²SCAN in VASP, lined up by the atoms' potentials in each slab's middle, and followed to the interface along any field there.", "check_against_measurements": {"summary": "The valence offsets were compared with published measurements on 103 pairs, whatever face was measured, and the conduction offsets on 40, many of them derived from measured gaps. They were 0.91 and 0.93 eV off (root mean square). Half of the valence offsets were within 0.38 eV, but 19 missed by over 1 eV, and the worst by 3.9 eV. Sorted afterwards, those with a face that is said to be made neutral by a partly filled plane, or with a warning of a field, did no better than predicting no change, and those with a gap of over 6 eV were about 1.2 eV off. The work and the dipole are unchecked. About a fifth of the library was added after this comparison: most of its magnets, ordered alloys and semimetals, every crystal of over 24 atoms, and those with Pr, Nd or a noble gas.", "properties": {"valence offset": {"bar": "missed, with a mean error in a change of 0.92 eV, against a bar of 0.35 and 1.76 for predicting no change", "least_change_taken_as_resolved": "0.95 eV"}, "conduction offset": {"bar": "missed, with a mean error in a change of 0.70 eV, against a bar of 0.35 and 1.42 for predicting no change", "least_change_taken_as_resolved": "0.95 eV"}}}, "warnings": ["HSE06 can miss a magnet's gap by over 1 eV. It makes those of iron(III)'s and chromium(III)'s oxides too wide, and those of manganese(II)'s compounds too narrow.", "Nothing tests how far the two crystals would react in time, or whether this interface could be grown. Other faces, endings or oxygen contents can give very different values."], "caution": "Some of these results are doubtful; see the notes after them.", "substrate": {"formula": "FeF2", "space_group": "P4_2/mnm", "lattice_lengths_A": [4.618, 4.618, 3.331], "face": "(110)", "cells_in_the_ending": 1, "outer_planes_before_relaxing": "F, Fe₂F₂ at 1.3 Å, F at 2.6 Å", "on_the_relaxed_bare_face": "each element's outermost atom lies at a depth of 0.0 Å for F and 1.1 Å for Fe", "space_group_note": "The group is that without the spins. The cell was relaxed in a magnetic order of lower symmetry.", "hse06_gap_eV": 3.71, "r2scan_rvv10_gap_without_spin_orbit_coupling_eV": 1.29, "spin_orbit_coupling_included": false, "bare_ionisation_energy_eV": 6.26, "bare_electron_affinity_eV": 2.55}, "film": {"formula": "HfO2", "space_group": "P2_1/c", "lattice_lengths_A": [5.093, 5.17, 5.267], "face": "(11-1)", "cells_in_the_ending": 1, "outer_planes_before_relaxing": "O, O₂ at 0.5 Å, Hf₂O at 1.0 Å, Hf₂O at 1.4 Å", "on_the_relaxed_bare_face": "each element's outermost atom lies at a depth of 0.0 Å for O and 0.9 Å for Hf", "note": "The lattice lengths are the unstrained crystal's, and the bare levels the strained film's.", "hse06_gap_eV": 5.67, "r2scan_rvv10_gap_without_spin_orbit_coupling_eV": 4.57, "spin_orbit_coupling_included": true, "bare_ionisation_energy_eV": 7.95, "bare_electron_affinity_eV": 2.28}, "fit": "1 cell of HfO₂(11-1) on 2 of FeF₂(110), with [101] along [001], in 43.5 Å² and 156 atoms; the film is strained by +1.0% and −1.2% in the plane and +0.3% along its normal", "values": {"valence_offset_eV": -2.46, "conduction_offset_eV": -0.51, "work_of_separation_J_per_m2": 1.91, "shortest_distance_across_A": 1.92, "interface_dipole_eV": -0.78, "alignment": "staggered (type II), with the lower conduction edge in HfO₂ and the higher valence edge in FeF₂"}, "standard_errors": {}, "definitions": {"valence_offset_eV": "The film's valence edge less the substrate's.", "conduction_offset_eV": "The film's conduction edge less the substrate's.", "work_of_separation_J_per_m2": "The energy to part the interface into two relaxed slabs, with the film still strained.", "shortest_distance_across_A": "The shortest distance between an atom of the substrate and one of the film.", "interface_dipole_eV": "How far joining raises the film's levels against the substrate's, from where a common vacuum level puts them."}, "search": ["the learned potential PET-MAD, with D3's dispersion, relaxed 32 placings, and has a work of separation of 1.84 J/m² for this one", "FeF₂ ends, before relaxing and in one cell of its face, in F, Fe₂F₂ at 1.3 Å, F at 2.6 Å", "HfO₂ ends, before relaxing and in one cell of its face, in O, O₂ at 0.5 Å, Hf₂O at 1.0 Å, Hf₂O at 1.4 Å", "the potential has no spin, and was given Zn in place of Fe"], "other_endings": [], "bonding": "shortest distance across 1.92 Å (O–Fe, the film's atom first); contacts within 1.17 times their covalent radii and 0.7 Å of both atoms' shortest: O–Fe 6.9 per nm² at 1.92–2.31 Å, Hf–F 6.9 per nm² at 2.10–2.28 Å", "magnetism": ["bulk FeF₂ is antiferromagnetic, with 3.7 µB on Fe, which came lowest from 7 collinear starts in VASP's r²SCAN before it was relaxed; longer and non-collinear orders weren't tried, and the real crystal's may differ", "in our DFT code's spheres, which differ from VASP's, its magnetic atoms nearest the interface have 3.3 to 3.4 µB on Fe, against 3.3 to 3.4 µB on Fe at the bare face; inside the slab they have 3.4 µB on Fe", "FeF₂'s cells are counted as magnetic ones, and its slab's moments needn't cancel", "with spins started as in the bulk, the joined cell has −0.1 µB, and its parts −0.2"], "moments_of_the_structures_atoms_bohr_magnetons": [-0.11, 3.32, -3.4, 0.03, 0.03, 0.01, 0.02, 3.37, -3.39, 0.0, 0.0, -0.01, -0.01, 3.38, -3.38, 0.01, 0.01, -0.0, -0.0, 3.38, -3.38, 0.0, 0.0, -0.01, -0.0, 3.38, -3.38, 0.0, 0.0, -0.0, -0.0, 3.37, -3.38, 0.01, 0.01, -0.01, -0.01, 3.3, -3.42, 0.04, 0.02, -0.05, -0.11, 3.32, -3.4, 0.03, 0.03, 0.01, 0.02, 3.37, -3.39, 0.0, 0.0, -0.01, -0.01, 3.38, -3.38, 0.01, 0.01, -0.0, -0.0, 3.38, -3.38, 0.0, 0.0, -0.01, -0.0, 3.38, -3.38, 0.0, 0.0, -0.0, -0.0, 3.37, -3.38, 0.01, 0.01, -0.01, -0.0, 3.4, -3.39, 0.01, 0.0, -0.06, 0.0, -0.0, 0.0, 0.0, 0.0, -0.0, -0.0, 0.0, -0.0, -0.0, -0.0, -0.0, 0.0, 0.0, -0.0, 0.0, -0.0, -0.0, -0.0, 0.0, -0.0, 0.0, 0.0, 0.0, -0.0, 0.0, -0.0, -0.0, 0.0, 0.0, -0.0, -0.0, 0.0, -0.0, -0.0, 0.0, 0.0, 0.0, 0.0, 0.0, 0.0, -0.0, 0.0, 0.0, -0.0, 0.0, 0.0, 0.0, 0.0, -0.0, 0.0, -0.0, 0.0, 0.0, 0.0, -0.0, 0.0, 0.0, -0.0, -0.0, 0.0, 0.0, 0.0, 0.01, 0.0, -0.0, -0.0, 0.0, 0.0, -0.03, 0.04, 0.06], "structure": {"cell_A": [[-6.661, 0.0, 0.0], [-3.331, -6.531, 0.0], [0.0, 0.0, 56.0]], "symbols": "F Fe Fe F F F F Fe Fe F F F F Fe Fe F F F F Fe Fe F F F F Fe Fe F F F F Fe Fe F F F F Fe Fe F F F F Fe Fe F F F F Fe Fe F F F F Fe Fe F F F F Fe Fe F F F F Fe Fe F F F F Fe Fe F F F F Fe Fe F F F O O O Hf O Hf Hf O Hf O O O O O O Hf O Hf Hf O Hf O O O O O O Hf O Hf Hf O Hf O O O O O O Hf O Hf Hf O Hf O O O O O O Hf O Hf Hf O Hf O O O O O O Hf O Hf Hf O Hf O O O", "substrate_atoms": 84, "positions_from_the_learned_potential_A": [[-6.64, -3.27, 7.59], [-6.65, -6.53, 8.9], [-4.98, -3.26, 8.64], [-4.99, -1.2, 8.69], [-4.99, -5.33, 8.7], [-6.66, -3.26, 10.08], [-3.33, -0.01, 10.83], [-6.66, -3.27, 12.03], [-1.66, -0.0, 12.11], [-5.0, -4.56, 12.07], [-5.0, -1.97, 12.07], [-3.33, 0.0, 13.34], [-6.66, -3.27, 14.01], [-3.33, 0.0, 15.31], [-5.0, -3.27, 15.31], [-5.0, -1.3, 15.31], [-5.0, -5.23, 15.31], [-6.66, -3.27, 16.61], [-3.33, 0.0, 17.28], [-6.66, -3.27, 18.58], [-1.67, 0.0, 18.58], [-5.0, -4.56, 18.58], [-5.0, -1.97, 18.58], [-3.33, 0.0, 19.87], [-6.66, -3.27, 20.54], [-3.33, 0.0, 21.84], [-5.0, -3.27, 21.84], [-5.0, -1.3, 21.84], [-5.0, -5.23, 21.84], [-6.66, -3.27, 23.14], [-3.33, 0.0, 23.81], [-6.62, -3.29, 25.08], [-1.66, -0.01, 25.09], [-4.98, -4.56, 25.05], [-5.01, -1.96, 25.08], [-6.68, -6.38, 26.34], [-6.52, -3.4, 27.05], [-6.77, -6.36, 28.29], [-4.97, -3.19, 28.53], [-4.9, -1.24, 28.28], [-4.69, -5.16, 28.81], [-6.89, -2.57, 29.28], [-3.31, -3.27, 7.59], [-9.98, -6.53, 8.9], [-8.31, -3.26, 8.64], [-1.66, -1.2, 8.69], [-8.32, -5.33, 8.7], [-3.33, -3.26, 10.08], [-6.66, -0.01, 10.83], [-3.33, -3.27, 12.03], [-4.99, -0.0, 12.11], [-8.33, -4.56, 12.07], [-1.67, -1.97, 12.07], [0.0, 0.0, 13.34], [-3.33, -3.27, 14.01], [0.0, 0.0, 15.31], [-8.33, -3.27, 15.31], [-1.67, -1.3, 15.31], [-8.33, -5.23, 15.31], [-3.33, -3.27, 16.61], [0.0, 0.0, 17.28], [-3.33, -3.27, 18.58], [-5.0, 0.0, 18.58], [-8.33, -4.56, 18.58], [-1.67, -1.97, 18.58], [0.0, 0.0, 19.87], [-3.33, -3.27, 20.54], [0.0, 0.0, 21.84], [-8.33, -3.27, 21.84], [-1.67, -1.3, 21.84], [-8.33, -5.23, 21.84], [-3.33, -3.27, 23.14], [0.0, 0.0, 23.81], [-3.37, -3.26, 25.07], [-8.34, -6.5, 25.06], [-8.34, -4.51, 25.11], [-1.66, -1.99, 25.24], [-9.98, -6.52, 26.36], [-3.47, -3.22, 27.04], [-6.56, -0.05, 28.36], [-1.68, -3.08, 27.93], [-1.76, -1.03, 28.07], [-8.46, -5.09, 28.1], [-3.01, -2.99, 29.49], [-2.61, -4.61, 48.41], [-6.3, -3.76, 47.96], [-1.05, -0.42, 47.86], [-4.35, -4.71, 47.52], [-4.15, -2.6, 47.48], [-6.12, -1.81, 47.24], [-2.84, -1.09, 46.95], [-4.74, -0.22, 47.26], [-7.91, -4.69, 46.97], [-1.42, -2.56, 46.46], [-5.98, -5.65, 46.25], [-3.18, -4.84, 45.92], [-5.89, -2.09, 45.28], [-3.12, -1.37, 44.89], [-7.67, -4.47, 44.67], [-1.18, -2.3, 44.35], [-0.95, -0.25, 44.21], [-6.19, -5.85, 44.11], [-2.97, -5.21, 43.93], [-4.88, -4.29, 43.79], [-4.63, -2.27, 43.64], [-4.83, -0.1, 43.34], [-2.69, -3.19, 43.14], [-6.56, -2.39, 42.76], [-6.0, -6.27, 42.09], [-3.2, -5.46, 41.71], [-4.4, -2.04, 41.51], [-7.93, -6.39, 41.2], [-7.68, -4.35, 41.06], [-2.93, -3.47, 40.93], [-6.38, -2.78, 40.77], [-1.63, -1.89, 40.64], [-4.71, -6.39, 40.5], [-4.91, -4.21, 40.19], [-6.11, -0.79, 39.99], [-6.64, -6.51, 39.61], [-2.75, -3.87, 38.94], [-6.62, -3.05, 38.57], [-4.48, -6.17, 38.36], [-4.68, -3.98, 38.05], [-4.44, -1.95, 37.92], [-6.35, -1.06, 37.78], [-3.13, -0.38, 37.62], [-8.37, -6.02, 37.49], [-8.13, -3.98, 37.35], [-1.67, -1.8, 37.04], [-6.19, -4.91, 36.84], [-3.4, -4.1, 36.47], [-6.16, -1.46, 35.79], [-3.37, -0.65, 35.42], [-7.9, -3.76, 35.21], [-1.43, -1.57, 34.9], [-4.51, -6.07, 34.76], [-6.42, -5.18, 34.61], [-3.21, -4.51, 34.45], [-5.12, -3.61, 34.35], [-4.89, -1.56, 34.19], [-8.39, -5.91, 33.88], [-2.95, -2.49, 33.68], [-6.81, -1.71, 33.32], [-6.22, -5.55, 32.62], [-3.43, -4.78, 32.27], [-4.66, -1.3, 32.07], [-8.16, -5.68, 31.67], [-7.94, -3.65, 31.57], [-3.19, -2.75, 31.54], [-6.62, -2.06, 31.31], [-1.87, -1.19, 31.23], [-4.99, -5.65, 31.01], [-5.09, -3.47, 30.8], [-6.39, -0.05, 30.45], [-6.84, -5.84, 30.13]], "relaxed_positions_A": [[-6.64, -3.27, 7.59], [-6.65, -6.53, 8.9], [-4.98, -3.26, 8.64], [-4.99, -1.2, 8.69], [-4.99, -5.33, 8.7], [-6.66, -3.26, 10.08], [-3.33, -0.01, 10.83], [-6.66, -3.27, 12.03], [-1.66, -0.0, 12.11], [-5.0, -4.56, 12.07], [-5.0, -1.97, 12.07], [-3.33, 0.0, 13.34], [-6.66, -3.27, 14.01], [-3.33, 0.0, 15.31], [-5.0, -3.27, 15.31], [-5.0, -1.3, 15.31], [-5.0, -5.23, 15.31], [-6.66, -3.27, 16.61], [-3.33, 0.0, 17.28], [-6.66, -3.27, 18.58], [-1.67, 0.0, 18.58], [-5.0, -4.56, 18.58], [-5.0, -1.97, 18.58], [-3.33, 0.0, 19.87], [-6.66, -3.27, 20.54], [-3.33, 0.0, 21.84], [-5.0, -3.27, 21.84], [-5.0, -1.3, 21.84], [-5.0, -5.23, 21.84], [-6.66, -3.27, 23.14], [-3.33, 0.0, 23.81], [-6.64, -3.27, 25.09], [-1.66, 0.01, 25.11], [-4.98, -4.55, 25.0], [-5.0, -1.93, 25.08], [-6.66, -6.34, 26.37], [-6.46, -3.38, 27.07], [-6.69, -6.33, 28.35], [-4.97, -3.19, 28.59], [-4.88, -1.21, 28.24], [-4.72, -5.23, 28.88], [-6.85, -2.49, 29.32], [-3.31, -3.27, 7.59], [-9.98, -6.53, 8.9], [-8.31, -3.26, 8.64], [-1.66, -1.2, 8.69], [-8.32, -5.33, 8.7], [-3.33, -3.26, 10.08], [-6.66, -0.01, 10.83], [-3.33, -3.27, 12.03], [-4.99, -0.0, 12.11], [-8.33, -4.56, 12.07], [-1.67, -1.97, 12.07], [0.0, 0.0, 13.34], [-3.33, -3.27, 14.01], [0.0, 0.0, 15.31], [-8.33, -3.27, 15.31], [-1.67, -1.3, 15.31], [-8.33, -5.23, 15.31], [-3.33, -3.27, 16.61], [0.0, 0.0, 17.28], [-3.33, -3.27, 18.58], [-5.0, 0.0, 18.58], [-8.33, -4.56, 18.58], [-1.67, -1.97, 18.58], [0.0, 0.0, 19.87], [-3.33, -3.27, 20.54], [0.0, 0.0, 21.84], [-8.33, -3.27, 21.84], [-1.67, -1.3, 21.84], [-8.33, -5.23, 21.84], [-3.33, -3.27, 23.14], [0.0, 0.0, 23.81], [-3.35, -3.24, 25.09], [-8.34, -6.49, 25.12], [-8.33, -4.52, 25.1], [-1.65, -1.96, 25.17], [-10.0, -6.45, 26.41], [-3.5, -3.27, 27.04], [-6.54, -0.08, 28.41], [-1.66, -3.12, 28.02], [-1.77, -1.11, 28.02], [-8.43, -5.08, 28.12], [-3.09, -3.0, 29.52], [-2.61, -4.61, 48.46], [-6.3, -3.76, 48.01], [-1.05, -0.42, 47.91], [-4.35, -4.71, 47.57], [-4.15, -2.6, 47.53], [-6.12, -1.81, 47.29], [-2.84, -1.1, 47.0], [-4.74, -0.22, 47.31], [-7.91, -4.69, 47.02], [-1.42, -2.56, 46.51], [-5.98, -5.65, 46.3], [-3.18, -4.84, 45.97], [-5.89, -2.09, 45.32], [-3.13, -1.37, 44.94], [-7.67, -4.47, 44.71], [-1.18, -2.3, 44.4], [-0.95, -0.25, 44.26], [-6.19, -5.85, 44.15], [-2.97, -5.21, 43.97], [-4.88, -4.29, 43.84], [-4.63, -2.27, 43.69], [-4.83, -0.1, 43.39], [-2.69, -3.19, 43.19], [-6.56, -2.39, 42.81], [-6.0, -6.27, 42.14], [-3.2, -5.46, 41.76], [-4.4, -2.04, 41.56], [-7.93, -6.39, 41.25], [-7.68, -4.35, 41.11], [-2.93, -3.47, 40.98], [-6.38, -2.78, 40.82], [-1.63, -1.9, 40.69], [-4.71, -6.39, 40.55], [-4.91, -4.21, 40.24], [-6.11, -0.79, 40.04], [-6.64, -6.51, 39.66], [-2.75, -3.87, 38.99], [-6.62, -3.05, 38.61], [-4.48, -6.17, 38.41], [-4.68, -3.98, 38.1], [-4.44, -1.95, 37.96], [-6.35, -1.06, 37.83], [-3.13, -0.38, 37.67], [-8.37, -6.02, 37.54], [-8.13, -3.98, 37.4], [-1.67, -1.8, 37.09], [-6.19, -4.91, 36.89], [-3.4, -4.1, 36.51], [-6.17, -1.46, 35.84], [-3.37, -0.66, 35.46], [-7.9, -3.76, 35.25], [-1.44, -1.57, 34.96], [-4.51, -6.07, 34.83], [-6.43, -5.17, 34.68], [-3.21, -4.52, 34.52], [-5.13, -3.61, 34.37], [-4.89, -1.56, 34.26], [-8.39, -5.92, 33.94], [-2.95, -2.5, 33.73], [-6.82, -1.7, 33.37], [-6.22, -5.59, 32.69], [-3.43, -4.79, 32.33], [-4.66, -1.32, 32.12], [-8.17, -5.69, 31.75], [-7.95, -3.66, 31.61], [-3.2, -2.76, 31.61], [-6.61, -2.08, 31.38], [-1.88, -1.22, 31.25], [-4.99, -5.68, 31.09], [-5.11, -3.51, 30.87], [-6.38, -0.06, 30.52], [-6.85, -5.85, 30.2]], "largest_force_eV_per_A": 0.06}, "notes_on_the_results": {"warnings": ["Alone, the slab of FeF₂ has states deep in its gap, as a face that isn't fully reconstructed does. Its bare levels, the dipole and the work may therefore be far from a real surface's, and so may the line-up where the crystals hardly bond.", "FeF₂'s d shells can be filled in several ways of nearly equal energy, and no lower one was sought, in the bulk or in a slab. Its gap and the work are less sure for that."]}, "run_times": ["structure search with the learned potential PET-MAD and D3 (156 atoms): 301 s on 16 vCPUs (AMD EPYC).", "r²SCAN+rVV10 potentials and edges of a bulk crystal in our DFT code, 2 runs (6 to 12 atoms): 6 to 13 s each on 16 vCPUs (AMD EPYC).", "HSE06 band edges of a bulk crystal in our DFT code, 2 runs (6 to 12 atoms): 9 to 11 s each on 16 vCPUs (AMD EPYC).", "r²SCAN+rVV10 relaxation of a slab in our DFT code (156 atoms): 3,186 s on 60 vCPUs (Intel Xeon).", "r²SCAN+rVV10 single point of a slab in our DFT code (156 atoms): 510 s on 60 vCPUs (Intel Xeon).", "r²SCAN+rVV10 relaxation of a slab in our DFT code, 2 runs (72 to 84 atoms): 254 to 710 s each on 16 vCPUs (Intel Xeon).", "r²SCAN+rVV10 single point of a slab in our DFT code, 2 runs (72 to 84 atoms): 79 to 544 s each on 16 vCPUs (Intel Xeon)."]}